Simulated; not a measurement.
{"formula": "Ra3PuSe7", "space_group": "Imm2", "property": "magnetic ordering temperature, exchange couplings and magnons", "method": {"name": "r²SCAN linear response, with a classical Monte Carlo", "program": "The DFT code and UppASD 6.0.2", "known_error": "Our tests had too few crystals with such spins to give its error."}, "notes": ["These values belong to the calculated collinear order, which may well not be the real one, and another order would have others.", "The spins are turned slightly, with all the electrons free to relax, and the energy is mapped on E = −Σ J e·e over pairs of unit vectors, so a positive J favours parallel spins.", "The response is on a k-mesh of 45 points, with 232 empty bands and a smearing of 0.05 eV.", "The Curie–Weiss temperature is much rougher than an ordering temperature, and can have the wrong sign where couplings compete.", "With the same couplings, quantum spins S would have mean-field and Curie–Weiss temperatures (S + 1)/S times as large as these classical ones.", "The remaining notes are on the crystal's structure and ground state.", "Nearly all the compounds of Ra from which the hull is built are copies of like elements' compounds, so a missing competing phase is likelier than usual.", "A partly filled 5f shell has several states in r²SCAN, and a calculation can end in one that is up to 0.1 eV per atom above the lowest, with another gap and another ranking of the magnetic orders.", "r²SCAN puts the filled 5f levels of plutonium too high and the empty ones too low, so the real gap may be much wider than r²SCAN's.", "r²SCAN+rVV10 can choose the wrong magnetic order, or give one to a crystal that really has none."], "caution": "Some of these results are doubtful; see the notes after them.", "values": {"neel_temperature_K": null}, "structure": {"cell": {"a": 5.853, "b": 12.646, "c": 9.622}, "sites": [["Ra", "2a", 0, 0, 0], ["Ra", "4d", 0, 0.2582, 0.2929], ["Pu", "2b", 0, 0.5, 0.9131], ["Se", "2a", 0, 0, 0.3626], ["Se", "4c", 0.2969, 0, 0.6928], ["Se", "4d", 0, 0.2718, 0.948], ["Se", "4d", 0, 0.4058, 0.6264]], "relaxed_in": "r²SCAN+rVV10", "starting_structure": "a guess, made by putting other elements into another crystal's structure, with its cell estimated from like compounds, by learned potentials and a fit to DFT's volumes"}, "ground_state": {"method": "r²SCAN+rVV10", "program": "dft", "energy_above_hull_meV_per_atom": 23, "magnetic_order": "antiferromagnetic"}, "notes_on_the_results": {"notes": ["Because of the f moments of Pu, none of the figures below is given as a value.", "In this calculation it is an insulator. Its spins are Pu 4.01 μB, with what they induce around them. Spin–orbit coupling is left out, and the functional describes the f moments of Pu badly, so what follows may be far from the truth.", "The chief couplings in meV, each with the first atom's number of such neighbours and how their spins lie: Pu–Pu +2.04 (2 at 5.85 Å, opposed), +0.21 (4 at 8.47 Å, opposed), −0.03 (4 at 8.47 Å, parallel), −0.47 (2 at 9.62 Å, opposed).", "All of one atom's couplings add up to: Pu −4.35 meV. In such a sum each counts as positive where it favours this order. The model fades them out between 7 and 14 Å, and each sum is of the faded ones, though the chief couplings are given whole. Pairs that the crystal's symmetry relates have different couplings in this order, which no Heisenberg model on a rigid lattice would give. One cause may be that the order strains the cell, so that the pairs' lengths differ from those listed by up to 0.02 Å. The couplings are therefore averaged, and then add up to: Pu −3.51 meV. In the model, parallel spins lie 3.8 meV per spin below this order, with the structure held.", "Cooled in UppASD, the model ends in a spiral or canted state, 4.2 meV per spin below this order. In that state the Pu–Pu pairs at 5.85 Å that are opposed in this order have a mean cosine of +1.00, and the Pu–Pu pairs at 8.47 Å that are opposed in this order have a mean cosine of +0.38. That is for the averaged couplings. With those that were calculated, a small turn lowers this order's energy markedly, so a canted state or another order may lie lower.", "In a classical Monte Carlo (UppASD) the cooled state orders at 7.2 K, against 19 K in mean field. That state isn't the collinear order that was calculated. Couplings from small turns may not hold so far from the calculated order, so they suggest only that turning some spins would lower it. The Curie–Weiss temperature is +16 K for these classical spins.", "In our tests this response put near neighbours' couplings up to about 4 meV too far in favour of the order that it started from. With couplings as weak as these, that can decide whether the order is stable, and raise its temperature and its magnons' energies and speeds.", "The remaining notes are on the crystal's structure and ground state.", "The ground state's moments on plutonium are the spins alone, without the orbital moments that spin–orbit coupling brings. The real moments on plutonium, and their order, may be quite different, or they may vanish.", "In its magnetic order, a distortion strains the crystal by up to 0.6% and shifts atoms by up to 0.07 Å, which is averaged out in the structure that is given.", "The ground state's band edges weren't searched for again with spin–orbit coupling, so its gap with that may be too wide."]}, "run_times": {"this_property": ["r²SCAN single point (22 atoms, 30 k-points, spin-polarised, light settings): 87 s on 16 vCPUs (Intel Xeon).", "r²SCAN single point with exchange couplings (22 atoms, 45 k-points, spin-polarised): 18 min on 32 vCPUs (Intel Xeon).", "UppASD, classical Heisenberg Monte Carlo temperature scan with the model's ground state (2 spins and 32 couplings per cell, supercells of some thousands of spins): 99 s on 16 vCPUs (AMD EPYC).", "Together these used 10 vCPU-hours."]}}